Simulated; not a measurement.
{"formula": "BeCrCm3S7", "space_group": "P6_3", "property": "magnetic ground state among collinear orders", "method": {"name": "r²SCAN", "program": "dft", "known_error": "On compounds of Ce, Yb and the actinides in our tests, it told rightly whether a magnet has a net moment or is an antiferromagnet in 29 of 41, and gave moments to 30 of 43 that have no magnetic order."}, "notes": ["The moments are spins alone, and a site's is that within a sphere whose radius is about 0.4 of its atom's shortest bond.", "The values with spin–orbit coupling rest on a further run, with no atom moved and the spins started along c. All the others leave it out.", "Nearly all the compounds of Cm from which the hull is built are copies of like elements' compounds, so a missing competing phase is likelier than usual.", "With spin–orbit coupling a gap in r²SCAN is usually too narrow, so it needn't be nearer the real one than the gap without."], "caution": "Some of these results are doubtful; see the notes after them.", "values": {"magnetic_order": "antiferromagnetic", "kind_of_order_is_decided_in_this_method": true, "net_moment_μB_per_formula_unit": 0.0, "site_moments_μB": {"Cr": [2.64, -2.64], "Cm": [6.66, -6.66]}, "with_spin_orbit": {"sizes_of_spin_moments_μB": {"Cr": 2.64, "Cm": 6.48}}, "without_it_on_the_same_k_points": {"sizes_of_spin_moments_μB": {"Cr": 2.64, "Cm": 6.66}}, "list_of_orders": [{"order": "the ground state's order (spins opposed in all of the Cr–Cr pairs at 3.03 Å, all of the Cm–Cr pairs at 3.53 Å, 2/3 of the Cm–Cm pairs at 4.08 Å, none of the Cm–Cr pairs at 5.32 Å, 1/3 of the Cm–Cm pairs at 5.33 Å and none at 5.81 Å)", "energy_meV_per_magnetic_atom": -26}, {"order": "spins opposed in all of the Cr–Cr pairs at 3.03 Å, all of the Cm–Cr pairs at 3.53 Å, none of the Cm–Cm pairs at 4.08 Å, none of the Cm–Cr pairs at 5.32 Å, all of the Cm–Cm pairs at 5.33 Å and none at 5.81 Å", "energy_meV_per_magnetic_atom": -24}, {"order": "spins opposed in all of the Cr–Cr pairs at 3.03 Å, 5/6 of the Cm–Cr pairs at 3.53 Å, 1/3 of the Cm–Cm pairs at 4.08 Å, 1/6 of the Cm–Cr pairs at 5.32 Å, 2/3 of the Cm–Cm pairs at 5.33 Å and 1/3 at 5.81 Å", "energy_meV_per_magnetic_atom": -23}, {"order": "Cm opposed to Cr (spins opposed in none of the Cr–Cr pairs at 3.03 Å, all of the Cm–Cr pairs at 3.53 Å, none of the Cm–Cm pairs at 4.08 Å, all of the Cm–Cr pairs at 5.32 Å, none of the Cm–Cm pairs at 5.33 Å and none at 5.81 Å)", "energy_meV_per_magnetic_atom": -7.9}, {"order": "parallel spins", "energy_meV_per_magnetic_atom": 0}]}, "structure": {"cell": {"a": 9.758, "c": 6.044}, "sites": [["Be", "2b", "1/3", "2/3", 0], ["Cr", "2a", 0, 0, 0.0914], ["Cm", "6c", 0.1514, 0.7586, 0.4134], ["S", "2b", "1/3", "2/3", 0.6517], ["S", "6c", 0.0903, 0.8673, 0.8356], ["S", "6c", 0.1036, 0.5226, 0.131]], "relaxed_in": "r²SCAN", "starting_structure": "a guess, made by putting other elements into another crystal's structure, with its cell estimated from like compounds, by learned potentials and a fit to DFT's volumes"}, "ground_state": {"method": "r²SCAN", "program": "dft", "energy_above_hull_meV_per_atom": 32}, "notes_on_the_results": {"notes": ["By their coarse meshes of k-points, the list's energies can be several meV off.", "Spins are opposed in all of the Cr–Cr pairs at 3.02 Å and in all of the Cm–Cr pairs at 3.52 Å. The pairs that S bridges at over 140° are Cm–S–Cr at 5.29 Å (159°), all parallel; Cm–S–Cm at 5.33 Å (141°), 1/3 opposed; and Cm–S–Cm at 5.80 Å (160°), all parallel.", "This is the lowest state found from 30 collinear starts. The list's distances and energies, per Cr or Cm atom, are from rougher runs with fewer k-points, on the structure relaxed from parallel spins. With the two compared states relaxed and with the full k-points, this state lies 26 meV per Cr or Cm atom below parallel spins. The list leaves out further states, from −23 up.", "The ground state's band edges weren't searched for again with spin–orbit coupling, so its gap with that may be too wide.", "Without a U, the gap in r²SCAN of a compound with moments on an open d shell can be several times too narrow."]}}